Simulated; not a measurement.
{"series": "Solutes and the host's own atoms diffusing along the coincidence interface of Rh(111) with N-terminated TiN(111)", "what_changes": "the moving element", "about": "These values are gathered from the members' own records, and the series may have further members that aren't given here. A pair of members is compared in the methods that have both. The methods disagree on it if two put it in opposite orders, each by more than any stated margin, and it's otherwise too close to tell if one is within that margin. Signs are counted likewise. A percentage is null where the mean size is within the margin. Agreement between methods doesn't show that they're right.", "quantities": [{"quantity": "activation energy in the easiest direction, in eV", "methods_and_checks": [{"for": ["H", "B", "C", "N", "O", "F", "Mg", "Al", "Si", "P", "S", "Cl", "Ti", "Ni", "Cu", "Zn", "Mo", "Ru", "Rh's own atoms", "Ag", "Sn", "Ta", "W"], "about": "r²SCAN forms and saddles in the DFT code, from a learned potential's search, with the other methods as single points on those structures, scaled to their own lattices. They're at 0 K, with one defect in a small periodic cell. Each activation energy counts from the lowest state in its own cell, so an interface that binds the mover can have a higher one than the crystal and still carry more. H, B, C, N and O were made to travel only as interstitials. Guests weren't tried inside the liner or cap. This sort missed its lab check, of activation energies along wires' interfaces. Differences between liners or caps were off by 0.39 eV, or 128% of their measured size. Real liners and caps are often amorphous, and ours are crystals."}, {"for": ["Mn", "Co"], "about": "r²SCAN forms and saddles in the DFT code, from a learned potential's search, with the other methods as single points on those structures, scaled to their own lattices. They're at 0 K, with one defect in a small periodic cell. Each activation energy counts from the lowest state in its own cell, so an interface that binds the mover can have a higher one than the crystal and still carry more. H, B, C, N and O were made to travel only as interstitials. Guests weren't tried inside the liner or cap. This sort missed its lab check, of activation energies along wires' interfaces. Differences between liners or caps were off by 0.39 eV, or 128% of their measured size. Real liners and caps are often amorphous, and ours are crystals."}], "members": [{"member": "H", "r²SCAN": 0.32, "PBEsol": 0.41, "RPBE": 0.33}, {"member": "B", "r²SCAN": 1.24, "PBEsol": 1.48, "RPBE": 1.12}, {"member": "C", "r²SCAN": 1.18, "PBEsol": 1.37, "RPBE": 1.13}, {"member": "N", "r²SCAN": 1.23, "PBEsol": 1.24, "RPBE": 1.28}, {"member": "O", "note": "For O as an interstitial, at the interface: the host can rebuild around it into a structure that is 0.72 eV lower in r²SCAN, at the relaxations' settings. That was set aside, so its forms here are only metastable, and a route through rebuilt ones might have a lower top.", "r²SCAN": 1.86, "PBEsol": 2.05, "RPBE": 1.86}, {"member": "F", "note": "For F as an interstitial, at the interface: the host can rebuild around it into a structure that is 1.58 eV lower in r²SCAN, at the relaxations' settings. That was set aside, so its forms here are only metastable, and a route through rebuilt ones might have a lower top. For F as an interstitial, at the interface: its lowest form also has Rh of the clean cell over 0.7 Å from any site, as when the guest pushes an atom aside or takes its place, or the other material flexes.", "r²SCAN": 1.74, "PBEsol": 2.23, "RPBE": 1.66}, {"member": "Mg", "r²SCAN": 2.34, "PBEsol": 2.82, "RPBE": 2.03}, {"member": "Al", "r²SCAN": 1.89, "PBEsol": 2.24, "RPBE": 1.63}, {"member": "Si", "r²SCAN": 1.76, "PBEsol": 2.29, "RPBE": 1.43}, {"member": "P", "r²SCAN": 1.25, "PBEsol": 1.27, "RPBE": 1.19}, {"member": "S", "r²SCAN": 1.43, "PBEsol": 1.5, "RPBE": 1.36}, {"member": "Cl", "r²SCAN": 1.81, "PBEsol": 2.23, "RPBE": 1.67}, {"member": "Ti", "r²SCAN": 2.37, "PBEsol": 2.98, "RPBE": 2.11}, {"member": "Mn", "r²SCAN": 2.02, "PBEsol": 2.6, "RPBE": 1.72}, {"member": "Co", "r²SCAN": 1.98, "PBEsol": 2.53, "RPBE": 1.71}, {"member": "Ni", "r²SCAN": 2.02, "PBEsol": 2.35, "RPBE": 1.82}, {"member": "Cu", "r²SCAN": 1.99, "PBEsol": 2.62, "RPBE": 1.71}, {"member": "Zn", "r²SCAN": 2.02, "PBEsol": 2.66, "RPBE": 1.73}, {"member": "Mo", "r²SCAN": 2.48, "PBEsol": 3.33, "RPBE": 2.19}, {"member": "Ru", "r²SCAN": 2.39, "PBEsol": 2.44, "RPBE": 2.18}, {"member": "Rh's own atoms", "r²SCAN": 1.79, "PBEsol": 2.41, "RPBE": 1.53}, {"member": "Ag", "r²SCAN": 1.99, "PBEsol": 2.59, "RPBE": 1.72}, {"member": "Sn", "r²SCAN": 2.2, "PBEsol": 2.76, "RPBE": 1.83}, {"member": "Ta", "r²SCAN": 2.74, "PBEsol": 3.12, "RPBE": 2.49}, {"member": "W", "r²SCAN": 2.51, "PBEsol": 3.55, "RPBE": 2.2}], "agreement": {"margin": 0.05, "PBEsol against r²SCAN": {"on_each_member's_sign": {"agree": 25, "disagree": 0}, "on_each_pair's_order": {"agree": 250, "disagree": 14, "too_close_to_tell": 36}, "mean_difference": 0.421, "mean_absolute_difference_as_percent_of_the_mean_size": 22.6, "mean_absolute_difference_in_changes_between_members_as_percent_of_their_mean_size": 52.0}, "RPBE against r²SCAN": {"on_each_member's_sign": {"agree": 25, "disagree": 0}, "on_each_pair's_order": {"agree": 250, "disagree": 5, "too_close_to_tell": 45}, "mean_difference": -0.197, "mean_absolute_difference_as_percent_of_the_mean_size": 10.8, "mean_absolute_difference_in_changes_between_members_as_percent_of_their_mean_size": 23.4}}}, {"quantity": "segregation energy of the lowest state, in eV (negative where it's bound)", "methods_and_checks": [{"for": ["H", "B", "C", "N", "O", "F", "Mg", "Al", "Si", "P", "S", "Cl", "Ti", "Ni", "Cu", "Zn", "Mo", "Ru", "Ag", "Sn", "Ta", "W"], "about": "r²SCAN forms and saddles in the DFT code, from a learned potential's search, with the other methods as single points on those structures, scaled to their own lattices. They're at 0 K, with one defect in a small periodic cell. Each activation energy counts from the lowest state in its own cell, so an interface that binds the mover can have a higher one than the crystal and still carry more. H, B, C, N and O were made to travel only as interstitials. Guests weren't tried inside the liner or cap. This sort missed its lab check, of activation energies along wires' interfaces. Differences between liners or caps were off by 0.39 eV, or 128% of their measured size. Real liners and caps are often amorphous, and ours are crystals."}, {"for": ["Mn", "Co"], "about": "r²SCAN forms and saddles in the DFT code, from a learned potential's search, with the other methods as single points on those structures, scaled to their own lattices. They're at 0 K, with one defect in a small periodic cell. Each activation energy counts from the lowest state in its own cell, so an interface that binds the mover can have a higher one than the crystal and still carry more. H, B, C, N and O were made to travel only as interstitials. Guests weren't tried inside the liner or cap. This sort missed its lab check, of activation energies along wires' interfaces. Differences between liners or caps were off by 0.39 eV, or 128% of their measured size. Real liners and caps are often amorphous, and ours are crystals."}], "members": [{"member": "H", "r²SCAN": -0.03, "PBEsol": -0.01, "RPBE": -0.04}, {"member": "B", "r²SCAN": -0.16, "PBEsol": -0.22, "RPBE": -0.17}, {"member": "C", "r²SCAN": -0.13, "PBEsol": -0.1, "RPBE": -0.16}, {"member": "N", "r²SCAN": -0.44, "PBEsol": -0.24, "RPBE": -0.53}, {"member": "O", "note": "For O as an interstitial, at the interface: the host can rebuild around it into a structure that is 0.72 eV lower in r²SCAN, at the relaxations' settings. That was set aside, so its forms here are only metastable, and a route through rebuilt ones might have a lower top.", "r²SCAN": -1.21, "PBEsol": -1.26, "RPBE": -1.31}, {"member": "F", "note": "For F as an interstitial, at the interface: the host can rebuild around it into a structure that is 1.58 eV lower in r²SCAN, at the relaxations' settings. That was set aside, so its forms here are only metastable, and a route through rebuilt ones might have a lower top. For F as an interstitial, at the interface: its lowest form also has Rh of the clean cell over 0.7 Å from any site, as when the guest pushes an atom aside or takes its place, or the other material flexes.", "r²SCAN": -1.79, "PBEsol": -1.62, "RPBE": -1.84}, {"member": "Mg", "r²SCAN": -1.13, "PBEsol": -1.18, "RPBE": -1.05}, {"member": "Al", "r²SCAN": -0.26, "PBEsol": -0.2, "RPBE": -0.21}, {"member": "Si", "r²SCAN": -0.26, "PBEsol": -0.19, "RPBE": -0.21}, {"member": "P", "r²SCAN": -1.02, "PBEsol": -0.56, "RPBE": -1.11}, {"member": "S", "r²SCAN": -1.29, "PBEsol": -1.02, "RPBE": -1.32}, {"member": "Cl", "r²SCAN": -1.53, "PBEsol": -1.34, "RPBE": -1.57}, {"member": "Ti", "r²SCAN": -1.24, "PBEsol": -1.44, "RPBE": -1.2}, {"member": "Mn", "r²SCAN": -0.64, "PBEsol": -0.51, "RPBE": -0.51}, {"member": "Co", "r²SCAN": -0.42, "PBEsol": -0.32, "RPBE": -0.3}, {"member": "Ni", "r²SCAN": -0.42, "PBEsol": -0.4, "RPBE": -0.37}, {"member": "Cu", "r²SCAN": -0.49, "PBEsol": -0.48, "RPBE": -0.46}, {"member": "Zn", "r²SCAN": -0.37, "PBEsol": -0.38, "RPBE": -0.37}, {"member": "Mo", "r²SCAN": -0.47, "PBEsol": -0.72, "RPBE": -0.47}, {"member": "Ru", "note": "For Ru in place of Rh, with one Rh vacancy, in the perfect crystal: the final single point at its highest point in any direction is magnetic, which lowers it by 0.15 eV in r²SCAN, and it wasn't relaxed in that state.", "r²SCAN": -0.12, "PBEsol": -0.11, "RPBE": -0.1}, {"member": "Ag", "r²SCAN": -0.49, "PBEsol": -0.41, "RPBE": -0.45}, {"member": "Sn", "r²SCAN": -0.22, "PBEsol": -0.2, "RPBE": -0.21}, {"member": "Ta", "r²SCAN": -0.95, "PBEsol": -1.19, "RPBE": -0.93}, {"member": "W", "r²SCAN": -0.31, "PBEsol": -0.59, "RPBE": -0.32}], "agreement": {"margin": 0.05, "PBEsol against r²SCAN": {"on_each_member's_sign": {"agree": 23, "disagree": 0, "too_close_to_tell": 1}, "on_each_pair's_order": {"agree": 225, "disagree": 15, "too_close_to_tell": 36}, "mean_difference": 0.0292, "mean_absolute_difference_as_percent_of_the_mean_size": 19.4, "mean_absolute_difference_in_changes_between_members_as_percent_of_their_mean_size": 33.9}, "RPBE against r²SCAN": {"on_each_member's_sign": {"agree": 23, "disagree": 0, "too_close_to_tell": 1}, "on_each_pair's_order": {"agree": 239, "disagree": 1, "too_close_to_tell": 36}, "mean_difference": 0.0075, "mean_absolute_difference_as_percent_of_the_mean_size": 7.1, "mean_absolute_difference_in_changes_between_members_as_percent_of_their_mean_size": 12.2}}}, {"quantity": "activation energy in the easiest direction less the perfect crystal's, in eV", "methods_and_checks": [{"for": ["H", "B", "C", "N", "O", "F", "Mg", "Al", "Si", "P", "S", "Cl", "Ti", "Ni", "Cu", "Zn", "Mo", "Ru", "Rh's own atoms", "Ag", "Sn", "Ta", "W"], "about": "r²SCAN forms and saddles in the DFT code, from a learned potential's search, with the other methods as single points on those structures, scaled to their own lattices. They're at 0 K, with one defect in a small periodic cell. Each activation energy counts from the lowest state in its own cell, so an interface that binds the mover can have a higher one than the crystal and still carry more. H, B, C, N and O were made to travel only as interstitials. Guests weren't tried inside the liner or cap. This sort missed its lab check, of activation energies along wires' interfaces. Differences between liners or caps were off by 0.39 eV, or 128% of their measured size. Real liners and caps are often amorphous, and ours are crystals."}, {"for": ["Mn", "Co"], "about": "r²SCAN forms and saddles in the DFT code, from a learned potential's search, with the other methods as single points on those structures, scaled to their own lattices. They're at 0 K, with one defect in a small periodic cell. Each activation energy counts from the lowest state in its own cell, so an interface that binds the mover can have a higher one than the crystal and still carry more. H, B, C, N and O were made to travel only as interstitials. Guests weren't tried inside the liner or cap. This sort missed its lab check, of activation energies along wires' interfaces. Differences between liners or caps were off by 0.39 eV, or 128% of their measured size. Real liners and caps are often amorphous, and ours are crystals."}], "members": [{"member": "H", "r²SCAN": -0.05, "PBEsol": -0.08, "RPBE": -0.04}, {"member": "B", "r²SCAN": -0.92, "PBEsol": -0.83, "RPBE": -0.92}, {"member": "C", "r²SCAN": -0.43, "PBEsol": -0.45, "RPBE": -0.41}, {"member": "N", "r²SCAN": -0.01, "PBEsol": -0.15, "RPBE": 0.15}, {"member": "O", "note": "For O as an interstitial, at the interface: the host can rebuild around it into a structure that is 0.72 eV lower in r²SCAN, at the relaxations' settings. That was set aside, so its forms here are only metastable, and a route through rebuilt ones might have a lower top.", "r²SCAN": 0.33, "PBEsol": 0.57, "RPBE": 0.53}, {"member": "F", "note": "For F as an interstitial, at the interface: the host can rebuild around it into a structure that is 1.58 eV lower in r²SCAN, at the relaxations' settings. That was set aside, so its forms here are only metastable, and a route through rebuilt ones might have a lower top. For F as an interstitial, at the interface: its lowest form also has Rh of the clean cell over 0.7 Å from any site, as when the guest pushes an atom aside or takes its place, or the other material flexes.", "r²SCAN": -0.72, "PBEsol": -0.23, "RPBE": -0.66}, {"member": "Mg", "r²SCAN": -1.25, "PBEsol": -1.1, "RPBE": -1.28}, {"member": "Al", "r²SCAN": -1.57, "PBEsol": -1.57, "RPBE": -1.58}, {"member": "Si", "r²SCAN": -1.09, "PBEsol": -0.95, "RPBE": -1.19}, {"member": "P", "r²SCAN": -0.82, "PBEsol": -1.24, "RPBE": -0.71}, {"member": "S", "r²SCAN": -0.74, "PBEsol": -1.0, "RPBE": -0.72}, {"member": "Cl", "r²SCAN": -0.92, "PBEsol": -0.94, "RPBE": -0.93}, {"member": "Ti", "r²SCAN": -1.35, "PBEsol": -1.09, "RPBE": -1.35}, {"member": "Mn", "r²SCAN": -1.6, "PBEsol": -1.31, "RPBE": -1.62}, {"member": "Co", "r²SCAN": -1.46, "PBEsol": -1.26, "RPBE": -1.51}, {"member": "Ni", "r²SCAN": -1.42, "PBEsol": -1.42, "RPBE": -1.38}, {"member": "Cu", "r²SCAN": -1.45, "PBEsol": -1.16, "RPBE": -1.5}, {"member": "Zn", "r²SCAN": -1.46, "PBEsol": -1.16, "RPBE": -1.51}, {"member": "Mo", "r²SCAN": -1.45, "PBEsol": -0.9, "RPBE": -1.49}, {"member": "Ru", "note": "For Ru in place of Rh, with one Rh vacancy, in the perfect crystal: the final single point at its highest point in any direction is magnetic, which lowers it by 0.15 eV in r²SCAN, and it wasn't relaxed in that state.", "r²SCAN": -1.52, "PBEsol": -1.99, "RPBE": -1.58}, {"member": "Rh's own atoms", "r²SCAN": -1.91, "PBEsol": -1.66, "RPBE": -1.91}, {"member": "Ag", "r²SCAN": -1.46, "PBEsol": -1.23, "RPBE": -1.48}, {"member": "Sn", "r²SCAN": -1.22, "PBEsol": -0.99, "RPBE": -1.33}, {"member": "Ta", "r²SCAN": -0.97, "PBEsol": -0.93, "RPBE": -0.96}, {"member": "W", "r²SCAN": -1.66, "PBEsol": -0.89, "RPBE": -1.7}], "agreement": {"margin": 0.05, "PBEsol against r²SCAN": {"on_each_member's_sign": {"agree": 23, "disagree": 0, "too_close_to_tell": 2}, "on_each_pair's_order": {"agree": 226, "disagree": 35, "too_close_to_tell": 39}, "mean_difference": 0.126, "mean_absolute_difference_as_percent_of_the_mean_size": 21.2, "mean_absolute_difference_in_changes_between_members_as_percent_of_their_mean_size": 50.0}, "RPBE against r²SCAN": {"on_each_member's_sign": {"agree": 23, "disagree": 0, "too_close_to_tell": 2}, "on_each_pair's_order": {"agree": 271, "disagree": 0, "too_close_to_tell": 29}, "mean_difference": 0.0016, "mean_absolute_difference_as_percent_of_the_mean_size": 4.4, "mean_absolute_difference_in_changes_between_members_as_percent_of_their_mean_size": 12.2}}}, {"quantity": "activation energy of that mover's dilute flux in the easiest direction less the perfect crystal's, in eV (with the segregation energy counted)", "methods_and_checks": [{"for": ["H", "B", "C", "N", "O", "F", "Mg", "Al", "Si", "P", "S", "Cl", "Ti", "Ni", "Cu", "Zn", "Mo", "Ru", "Ag", "Sn", "Ta", "W"], "about": "r²SCAN forms and saddles in the DFT code, from a learned potential's search, with the other methods as single points on those structures, scaled to their own lattices. They're at 0 K, with one defect in a small periodic cell. Each activation energy counts from the lowest state in its own cell, so an interface that binds the mover can have a higher one than the crystal and still carry more. H, B, C, N and O were made to travel only as interstitials. Guests weren't tried inside the liner or cap. This sort missed its lab check, of activation energies along wires' interfaces. Differences between liners or caps were off by 0.39 eV, or 128% of their measured size. Real liners and caps are often amorphous, and ours are crystals."}, {"for": ["Mn", "Co"], "about": "r²SCAN forms and saddles in the DFT code, from a learned potential's search, with the other methods as single points on those structures, scaled to their own lattices. They're at 0 K, with one defect in a small periodic cell. Each activation energy counts from the lowest state in its own cell, so an interface that binds the mover can have a higher one than the crystal and still carry more. H, B, C, N and O were made to travel only as interstitials. Guests weren't tried inside the liner or cap. This sort missed its lab check, of activation energies along wires' interfaces. Differences between liners or caps were off by 0.39 eV, or 128% of their measured size. Real liners and caps are often amorphous, and ours are crystals."}], "members": [{"member": "H", "r²SCAN": -0.08, "PBEsol": -0.09, "RPBE": -0.08}, {"member": "B", "r²SCAN": -1.08, "PBEsol": -1.05, "RPBE": -1.1}, {"member": "C", "r²SCAN": -0.57, "PBEsol": -0.54, "RPBE": -0.58}, {"member": "N", "r²SCAN": -0.45, "PBEsol": -0.39, "RPBE": -0.38}, {"member": "O", "note": "For O as an interstitial, at the interface: the host can rebuild around it into a structure that is 0.72 eV lower in r²SCAN, at the relaxations' settings. That was set aside, so its forms here are only metastable, and a route through rebuilt ones might have a lower top.", "r²SCAN": -0.88, "PBEsol": -0.7, "RPBE": -0.78}, {"member": "F", "note": "For F as an interstitial, at the interface: the host can rebuild around it into a structure that is 1.58 eV lower in r²SCAN, at the relaxations' settings. That was set aside, so its forms here are only metastable, and a route through rebuilt ones might have a lower top. For F as an interstitial, at the interface: its lowest form also has Rh of the clean cell over 0.7 Å from any site, as when the guest pushes an atom aside or takes its place, or the other material flexes.", "r²SCAN": -2.51, "PBEsol": -1.86, "RPBE": -2.51}, {"member": "Mg", "r²SCAN": -2.38, "PBEsol": -2.28, "RPBE": -2.33}, {"member": "Al", "r²SCAN": -1.84, "PBEsol": -1.77, "RPBE": -1.79}, {"member": "Si", "r²SCAN": -1.35, "PBEsol": -1.14, "RPBE": -1.4}, {"member": "P", "r²SCAN": -1.84, "PBEsol": -1.8, "RPBE": -1.83}, {"member": "S", "r²SCAN": -2.04, "PBEsol": -2.02, "RPBE": -2.04}, {"member": "Cl", "r²SCAN": -2.44, "PBEsol": -2.28, "RPBE": -2.5}, {"member": "Ti", "r²SCAN": -2.59, "PBEsol": -2.54, "RPBE": -2.55}, {"member": "Mn", "r²SCAN": -2.24, "PBEsol": -1.83, "RPBE": -2.12}, {"member": "Co", "r²SCAN": -1.88, "PBEsol": -1.58, "RPBE": -1.8}, {"member": "Ni", "r²SCAN": -1.83, "PBEsol": -1.82, "RPBE": -1.75}, {"member": "Cu", "r²SCAN": -1.94, "PBEsol": -1.64, "RPBE": -1.96}, {"member": "Zn", "r²SCAN": -1.84, "PBEsol": -1.53, "RPBE": -1.88}, {"member": "Mo", "r²SCAN": -1.92, "PBEsol": -1.61, "RPBE": -1.96}, {"member": "Ru", "note": "For Ru in place of Rh, with one Rh vacancy, in the perfect crystal: the final single point at its highest point in any direction is magnetic, which lowers it by 0.15 eV in r²SCAN, and it wasn't relaxed in that state.", "r²SCAN": -1.64, "PBEsol": -2.1, "RPBE": -1.67}, {"member": "Ag", "r²SCAN": -1.95, "PBEsol": -1.65, "RPBE": -1.94}, {"member": "Sn", "r²SCAN": -1.44, "PBEsol": -1.2, "RPBE": -1.54}, {"member": "Ta", "r²SCAN": -1.93, "PBEsol": -2.12, "RPBE": -1.89}, {"member": "W", "r²SCAN": -1.97, "PBEsol": -1.48, "RPBE": -2.03}], "agreement": {"margin": 0.05, "PBEsol against r²SCAN": {"on_each_member's_sign": {"agree": 24, "disagree": 0}, "on_each_pair's_order": {"agree": 215, "disagree": 32, "too_close_to_tell": 29}, "mean_difference": 0.15, "mean_absolute_difference_as_percent_of_the_mean_size": 12.1, "mean_absolute_difference_in_changes_between_members_as_percent_of_their_mean_size": 34.5}, "RPBE against r²SCAN": {"on_each_member's_sign": {"agree": 24, "disagree": 0}, "on_each_pair's_order": {"agree": 249, "disagree": 0, "too_close_to_tell": 27}, "mean_difference": 0.00917, "mean_absolute_difference_as_percent_of_the_mean_size": 2.7, "mean_absolute_difference_in_changes_between_members_as_percent_of_their_mean_size": 9.1}}}]}